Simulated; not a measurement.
{"formula": "Ba3PtAl10O20", "space_group": "C2/m", "property": "Bader charges", "method": {"name": "r²SCAN, with Bader's analysis of the density", "program": "our DFT code", "known_error": "In our tests on over 100 crystals, our DFT code's and VASP's mean charges of an element differed by 0.01 e in the median, and by about 0.3 e at most, in perchlorates, where our DFT code's match a calculation with all the electrons."}, "notes": ["Sites are numbered by element in the order of the structure's list, and are given only where an element's atoms differ by 0.05 e or more.", "A Bader charge is not an oxidation state: in a salt it's usually smaller, and in an alloy it also counts how the atoms share the space.", "Our own script averages the atoms' charges, and gives any maximum of the density on a bond between two like atoms of a non-metal or metalloid to those atoms.", "The values leave out spin–orbit coupling.", "The remaining notes are on the crystal's structure and ground state.", "In our tests on compounds of Rh, Ir, Pd, Pt or Au with oxygen or a halogen, the gap in r²SCAN was typically 30 to 50% narrower than HSE06's, which may itself be too wide."], "values": {"mean_charges_e": {"Ba": 1.64, "Pt": 1.59, "Al": 2.57, "O": -1.61}, "charges_of_unlike_sites_e": {"O1": -1.68, "O2": -1.37, "O3": -1.43, "O4": -1.72, "O5": -1.68, "O6": -1.69}, "mean_basin_volumes_Å3": {"Ba": 23.7, "Pt": 12.3, "Al": 3.5, "O": 15.3}}, "structure": {"cell": {"a": 15.602, "b": 11.342, "c": 5.053, "beta": 108.05}, "sites": [["Ba", "2a", 0, 0, 0], ["Ba", "4i", 0.2771, 0, 0.2565], ["Pt", "2b", 0, 0.5, 0], ["Al", "4h", 0, 0.3642, 0.5], ["Al", "8j", 0.1358, 0.2862, 0.1639], ["Al", "8j", 0.1471, 0.1399, 0.6602], ["O", "4i", 0.1068, 0, 0.5323], ["O", "4i", 0.4361, 0, 0.5933], ["O", "8j", 0.0702, 0.3741, 0.8804], ["O", "8j", 0.0856, 0.2549, 0.4328], ["O", "8j", 0.1382, 0.1515, 0.9976], ["O", "8j", 0.2385, 0.3562, 0.3082]], "relaxed_in": "r²SCAN", "starting_structure": "a guess, made by putting other elements into another crystal's structure, and relaxing or resizing it with learned potentials"}, "ground_state": {"method": "r²SCAN", "program": "our DFT code", "energy_above_hull_meV_per_atom": 0, "magnetic_order": "none"}, "run_times": {"this_property": ["Our DFT code, r²SCAN single point with Bader charges (34 atoms, 96 k-points): 23 s on 16 vCPUs (AMD EPYC)."]}}